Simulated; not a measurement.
{"formula": "Rb4EuBr6", "space_group": "R-3c", "property": "Bader charges", "method": {"name": "r²SCAN+rVV10, with Bader's analysis of the density", "program": "our DFT code", "known_error": "In our tests on over 100 crystals, our DFT code's and VASP's mean charges of an element differed by 0.01 e in the median, and by about 0.3 e at most, in perchlorates, where our DFT code's match a calculation with all the electrons."}, "notes": ["A Bader charge is not an oxidation state: in a salt it's usually smaller, and in an alloy it also counts how the atoms share the space.", "Our own script averages the atoms' charges, and gives any maximum of the density on a bond between two like atoms of a non-metal or metalloid to those atoms.", "The remaining notes are on the crystal's structure and ground state.", "r²SCAN can make the volume of a compound of divalent Eu 5% too small.", "r²SCAN puts europium's filled 4f states too high, so the real gap may be much wider than r²SCAN's.", "r²SCAN+rVV10 can choose the wrong magnetic order, or give one to a crystal that really has none."], "caution": "The crystal's structure or ground state is in some doubt; see the notes after the results.", "structure": {"cell": {"a": 13.194, "c": 16.422}, "sites": [["Rb", "6a", 0, 0, 0.25], ["Rb", "18e", 0.3781, 0, 0.25], ["Eu", "6b", 0, 0, 0], ["Br", "36f", 0.0319, 0.198, 0.3942]], "relaxed_in": "r²SCAN+rVV10", "starting_structure": "a guess, made by putting other elements into another crystal's structure, and relaxing or resizing it with learned potentials"}, "values": {"mean_charges_e": {"Rb": 0.85, "Eu": 1.49, "Br": -0.81}, "mean_basin_volumes_Å3": {"Rb": 29.0, "Eu": 20.4, "Br": 43.5}}, "ground_state": {"method": "r²SCAN+rVV10", "program": "our DFT code", "energy_above_hull_meV_per_atom": 9, "magnetic_order": "ferromagnetic", "kind_of_order_is_decided_in_this_method": false}, "notes_on_the_results": {"notes": ["The basins leave out 4% of the cell, where the density is under 0.001 electrons per bohr³.", "The remaining notes are on the crystal's structure and ground state.", "The magnetic order is undecided, since the lowest states are too close to rank with confidence. The spins lie 8.1 Å or more apart and hardly couple, so they would be paramagnetic at all but the lowest temperatures."]}, "run_times": {"this_property": ["Our DFT code, r²SCAN+rVV10 single point with Bader charges (22 atoms, 4×4×4 k-mesh, spin-polarised): 42 s on 16 vCPUs (Intel Xeon)."]}}